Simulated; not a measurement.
{"material": "Pm-3m SrMg(110) on P2/c InNbO₄(110)", "family": "metals on semiconductors and insulators", "design": {"substrate": "InNbO4", "film": "SrMg", "fit": 1}, "method": "One abrupt interface between two stoichiometric slabs in vacuum, at 0 K, with the film strained to the substrate. Indices are on the axes of each space group's standard setting. Each crystal was relaxed beforehand in r²SCAN+rVV10 in VASP. The learned potential PET-MAD ranked its faces and endings, and with D3 chose the arrangement, and but for magnetic metals and some other magnets set the film's thinning and inner displacements and each slab's far face, which DFT holds as they are. r²SCAN+rVV10 in our DFT code (PAW, 480 eV, dipole correction) relaxed up to 6 Å on each side of the interface, and the same atoms of each slab alone, for up to three pairs of endings. The values are those of the pair with the highest work of separation less the cost of its two cuts, which is the potential's less what the bare slabs gain in DFT. Band edges are those of the unstrained bulk crystals in HSE06, plus any spin–orbit shift from r²SCAN in VASP, lined up by the atoms' potentials in each slab's middle, and followed to the interface along any field there.", "check_against_measurements": {"summary": "The barriers were compared with published measurements on 249 pairs, whatever face was measured and with a pair's two barriers related by its measured gap, and were 0.45 eV off for electrons and 0.53 for holes (root mean square), with the largest misses on wide gaps. Their differences between two substrates under one metal beat predicting none, though for electrons only narrowly without the gaps of over 5 eV, but those between two metals on one substrate didn't: they were 0.44 eV off against 0.38, though 70% of those measured at 0.2 eV or more had the right sign. The works were compared with those of 62 pairs, mostly from liquid drops on ceramics or glass and then raised by 28% (the median by which the solid metals' calculated surface energies exceed their liquids' measured surface tensions), and were 0.76 J/m² too high on average, most of all on nitrides, SiC and diamond, and their differences were worse than predicting none (1.04 against 0.54 J/m²). The dipole is unchecked. Where two metals' barriers were calculated to differ by 0.65 eV or more, the measured difference was typically a third of that, so a ranking of metals is the calculation's, and may not hold in real contacts. The 25 electron barriers that were calculated at 0.6 eV or less, with 1.5 eV or more for holes, were 0.5 eV too low on average. About a fifth of the library was added after this comparison: most of its magnets, ordered alloys and semimetals, every crystal of over 24 atoms, and those with Pr, Nd or a noble gas. Eleven electron barriers with those metals, seven of them Cr's, were then 0.77 eV off, or 0.43 without Cr on BN, which was 2.2 eV too low. Three more were stopped unfinished.", "properties": {"electron barrier": {"bar": "missed, with an error in a change of substrate of 0.63 eV, against a bar of 0.40 and 1.31 for predicting no change", "least_change_taken_as_resolved": "0.65 eV"}, "hole barrier": {"bar": "missed, with an error in a change of substrate of 0.80 eV, against a bar of 0.40 and 1.71 for predicting no change", "least_change_taken_as_resolved": "0.8 eV"}}, "failed": {"a barrier's change between two metals on one substrate": "an error of 0.44 eV, against a bar of 0.40 and 0.38 for predicting no change", "work of separation": "an error in a change of 1.04 J/m², against a bar of 0.45 and 0.54 for predicting no change"}}, "known_limit": "Against measurements of liquid metals on crystals with a gap, this method's works of separation did worse than predicting no change. They are those of ideal, clean faces, and can be many times the measured ones, above all on diamond, SiC and nitrides.", "warnings": ["Nothing tests how far the two crystals would react in time, or whether this interface could be grown. Other faces, endings or oxygen contents can give very different values."], "caution": "Some of these results are doubtful; see the notes after them.", "substrate": {"formula": "InNbO4", "space_group": "P2/c", "lattice_lengths_A": [4.849, 5.783, 5.146], "face": "(110)", "cells_in_the_ending": 1, "outer_planes_before_relaxing": "InNbO₂, O₂ at 0.8 Å, O₂ at 2.0 Å, InNbO₂ at 2.7 Å", "on_the_relaxed_bare_face": "each element's outermost atom lies at a depth of 0.0 Å for O, 0.6 Å for In and 0.7 Å for Nb", "hse06_gap_eV": 4.87, "r2scan_rvv10_gap_without_spin_orbit_coupling_eV": 3.82, "spin_orbit_coupling_included": true, "bare_ionisation_energy_eV": 8.07, "bare_electron_affinity_eV": 3.2}, "film": {"formula": "SrMg", "space_group": "Pm-3m", "lattice_lengths_A": [4.179, 4.179, 4.179], "face": "(110)", "cells_in_the_ending": 1, "outer_planes_before_relaxing": "SrMg, SrMg at 3.0 Å", "on_the_relaxed_bare_face": "each element's outermost atom lies at a depth of 0.0 Å for Sr and 0.2 Å for Mg", "note": "The lattice lengths are the unstrained crystal's, and the bare levels the strained film's.", "bare_work_function_eV": 2.86}, "fit": "3 cells of SrMg(110) on 2 of InNbO₄(110), with [1-11] along [1-10], in 77.7 Å² and 144 atoms; the film is strained by +4.4% and +0.4% in the plane and −1.3% along its normal", "values": {"electron_barrier_eV": 0.34, "hole_barrier_eV": 4.53, "work_of_separation_J_per_m2": 2.52, "shortest_distance_across_A": 1.98, "interface_dipole_eV": -0.67}, "standard_errors": {"electron_barrier_eV": 0.2, "hole_barrier_eV": 0.2, "interface_dipole_eV": 0.2}, "definitions": {"electron_barrier_eV": "The substrate's conduction edge less the Fermi level.", "hole_barrier_eV": "The Fermi level less the substrate's valence edge.", "work_of_separation_J_per_m2": "The energy to part the interface into two relaxed slabs, with the film still strained.", "shortest_distance_across_A": "The shortest distance between an atom of the substrate and one of the film.", "interface_dipole_eV": "How far joining raises the film's levels against the substrate's, from where a common vacuum level puts them.", "standard_errors": "Rough allowances for tied endings, a field in a slab, charge in r²SCAN's bands or a semimetal's gap on the k-mesh. They aren't statistical, and leave out the method's own error."}, "search": ["the learned potential PET-MAD, with D3's dispersion, relaxed 32 placings, and has a work of separation of 2.61 J/m² for this one", "InNbO₄ ends, before relaxing and in one cell of its face, in InNbO₂, O₂ at 0.8 Å, O₂ at 2.0 Å, InNbO₂ at 2.7 Å", "SrMg ends, before relaxing and in one cell of its face, in SrMg, SrMg at 3.0 Å"], "other_endings": [], "bonding": "shortest distance across 1.98 Å (Mg–O, the film's atom first); contacts within 1.17 times their covalent radii and 0.7 Å of both atoms' shortest: Mg–O 7.7 per nm² at 1.98–2.18 Å, Sr–O 7.7 per nm² at 2.44–2.66 Å, Sr–In 1.3 per nm² at 3.13 Å", "structure": {"cell_A": [[-0.087, 7.547, 0.0], [-10.293, 0.0, 0.0], [0.0, 0.0, 43.2]], "symbols": "O O Nb In O O O O In Nb O O O O Nb In O O O O In Nb O O O O Nb In O O O O In Nb O O O O Nb In O O O O In Nb O O O O Nb In O O O O In Nb O O O O Nb In O O O O In Nb O O O O Nb In O O O O In Nb O O O O Nb In O O O O In Nb O O O O Nb In O O O O In Nb O O O O Nb In O O O O In Nb O O Sr Mg Sr Mg Sr Mg Sr Mg Sr Mg Sr Mg Sr Mg Sr Mg Sr Mg Sr Mg Sr Mg Sr Mg", "substrate_atoms": 120, "positions_from_the_learned_potential_A": [[-3.39, 4.56, 7.26], [-3.86, 1.05, 7.2], [-3.87, 2.82, 7.91], [-3.61, 6.58, 7.83], [-0.44, 3.19, 8.31], [-1.75, 7.21, 8.45], [-3.0, 2.55, 9.54], [-4.62, 6.24, 9.63], [-1.17, 3.42, 10.25], [-1.14, 7.19, 10.17], [-0.33, 1.37, 10.43], [-2.09, 5.29, 10.46], [-2.71, 0.0, 11.24], [-4.52, 3.93, 11.31], [-3.73, 5.63, 11.52], [-3.72, 1.82, 11.54], [-0.2, 6.62, 12.04], [-1.95, 2.85, 12.2], [-2.97, 5.52, 13.24], [-4.68, 1.75, 13.4], [-1.2, 6.56, 13.9], [-1.16, 2.77, 13.91], [-0.4, 4.48, 14.12], [-2.11, 0.85, 14.15], [-2.78, 3.1, 15.0], [-4.57, 7.02, 15.03], [-3.73, 1.18, 15.24], [-3.77, 4.94, 15.25], [-0.2, 2.2, 15.75], [-2.0, 5.98, 15.91], [-2.97, 1.09, 16.96], [-4.77, 4.87, 17.11], [-1.2, 2.12, 17.61], [-1.24, 5.88, 17.63], [-0.4, 0.05, 17.83], [-2.2, 3.97, 17.87], [-2.86, 6.21, 18.71], [-4.57, 2.59, 18.75], [-3.82, 4.3, 18.95], [-3.77, 0.51, 18.97], [-0.29, 5.31, 19.47], [-2.0, 1.55, 19.62], [-3.12, 4.27, 20.76], [-4.75, 0.45, 20.85], [-1.31, 5.24, 21.28], [-1.23, 1.41, 21.31], [-0.52, 3.14, 21.6], [-2.29, 7.11, 21.66], [-2.82, 1.83, 22.51], [-4.93, 5.86, 22.71], [-3.87, 7.52, 22.79], [-3.9, 3.67, 22.71], [-0.13, 0.85, 23.19], [-2.15, 4.71, 23.35], [-3.13, 7.35, 24.48], [-4.9, 4.03, 24.61], [-1.13, 1.02, 25.05], [-1.0, 4.81, 24.83], [-0.39, 6.4, 25.64], [-2.07, 4.33, 26.3], [-8.54, 4.56, 7.26], [-9.01, 1.05, 7.2], [-9.02, 2.82, 7.91], [-8.75, 6.58, 7.83], [-5.59, 3.19, 8.31], [-6.89, 7.21, 8.45], [-8.15, 2.55, 9.54], [-9.77, 6.24, 9.63], [-6.31, 3.42, 10.25], [-6.29, 7.19, 10.17], [-5.48, 1.37, 10.43], [-7.24, 5.29, 10.46], [-7.85, 0.0, 11.24], [-9.66, 3.93, 11.31], [-8.87, 5.63, 11.52], [-8.86, 1.82, 11.54], [-5.34, 6.62, 12.04], [-7.1, 2.85, 12.2], [-8.12, 5.52, 13.24], [-9.83, 1.75, 13.4], [-6.35, 6.56, 13.9], [-6.3, 2.77, 13.91], [-5.55, 4.48, 14.12], [-7.26, 0.85, 14.15], [-7.92, 3.1, 15.0], [-9.72, 7.02, 15.03], [-8.88, 1.18, 15.24], [-8.92, 4.94, 15.25], [-5.35, 2.2, 15.75], [-7.15, 5.98, 15.91], [-8.12, 1.09, 16.96], [-9.92, 4.87, 17.11], [-6.35, 2.12, 17.61], [-6.39, 5.88, 17.63], [-5.55, 0.05, 17.83], [-7.34, 3.97, 17.87], [-8.01, 6.21, 18.71], [-9.72, 2.59, 18.75], [-8.96, 4.3, 18.95], [-8.92, 0.51, 18.97], [-5.44, 5.31, 19.47], [-7.15, 1.55, 19.62], [-8.25, 4.17, 20.7], [-9.9, 0.4, 20.85], [-6.47, 5.24, 21.22], [-6.34, 1.45, 21.29], [-5.63, 3.19, 21.55], [-7.45, 7.11, 21.53], [-7.91, 1.76, 22.62], [-9.98, 5.66, 22.69], [-8.99, 7.32, 22.71], [-9.02, 3.56, 22.63], [-5.34, 1.04, 23.22], [-7.34, 4.68, 23.14], [-7.97, 7.05, 24.3], [-9.8, 3.66, 24.72], [-6.73, 1.54, 24.75], [-6.27, 5.37, 24.54], [-5.64, 6.75, 25.7], [-7.23, 4.67, 26.01], [-6.6, 2.08, 36.0], [-10.02, 0.83, 35.85], [-8.37, 7.12, 33.06], [-8.32, 3.35, 33.14], [-6.61, 2.02, 30.03], [-9.9, 0.53, 30.02], [-8.29, 6.84, 26.8], [-8.57, 3.25, 26.41], [-10.06, 4.6, 36.0], [-3.19, 3.34, 35.85], [-1.45, 2.09, 33.06], [-1.49, 5.87, 33.14], [-9.92, 4.55, 30.27], [-3.27, 3.61, 30.36], [-1.46, 2.44, 27.81], [-1.43, 6.07, 27.52], [-3.23, 7.12, 36.0], [-6.65, 5.86, 35.85], [-4.91, 4.61, 33.06], [-4.86, 0.83, 33.14], [-3.27, 7.23, 30.17], [-6.57, 5.8, 30.15], [-4.64, 4.23, 27.04], [-3.98, 0.21, 26.31]], "relaxed_positions_A": [[-3.39, 4.56, 7.26], [-3.86, 1.05, 7.2], [-3.87, 2.82, 7.91], [-3.61, 6.58, 7.83], [-0.44, 3.19, 8.31], [-1.75, 7.21, 8.45], [-3.0, 2.55, 9.54], [-4.62, 6.24, 9.63], [-1.17, 3.42, 10.25], [-1.14, 7.19, 10.17], [-0.33, 1.37, 10.43], [-2.09, 5.29, 10.46], [-2.71, 0.0, 11.24], [-4.52, 3.93, 11.31], [-3.73, 5.63, 11.52], [-3.72, 1.82, 11.54], [-0.2, 6.62, 12.04], [-1.95, 2.85, 12.2], [-2.97, 5.52, 13.24], [-4.68, 1.75, 13.4], [-1.2, 6.56, 13.9], [-1.16, 2.77, 13.91], [-0.4, 4.48, 14.12], [-2.11, 0.85, 14.15], [-2.78, 3.1, 15.0], [-4.57, 7.02, 15.03], [-3.73, 1.18, 15.24], [-3.77, 4.94, 15.25], [-0.2, 2.2, 15.75], [-2.0, 5.98, 15.91], [-2.97, 1.09, 16.96], [-4.77, 4.87, 17.11], [-1.2, 2.12, 17.61], [-1.24, 5.88, 17.63], [-0.4, 0.05, 17.83], [-2.2, 3.97, 17.87], [-2.86, 6.21, 18.71], [-4.57, 2.59, 18.75], [-3.82, 4.3, 18.95], [-3.77, 0.51, 18.97], [-0.29, 5.31, 19.47], [-2.0, 1.55, 19.62], [-3.12, 4.26, 20.72], [-4.76, 0.43, 20.84], [-1.31, 5.23, 21.31], [-1.21, 1.4, 21.33], [-0.5, 3.15, 21.58], [-2.29, 7.09, 21.63], [-2.79, 1.81, 22.53], [-4.91, 5.84, 22.7], [-3.87, 7.5, 22.77], [-3.91, 3.63, 22.74], [-0.13, 0.87, 23.19], [-2.15, 4.7, 23.35], [-3.14, 7.33, 24.46], [-4.91, 4.04, 24.63], [-1.16, 0.97, 25.07], [-0.99, 4.78, 24.82], [-0.43, 6.38, 25.64], [-2.06, 4.31, 26.28], [-8.54, 4.56, 7.26], [-9.01, 1.05, 7.2], [-9.02, 2.82, 7.91], [-8.75, 6.58, 7.83], [-5.59, 3.19, 8.31], [-6.89, 7.21, 8.45], [-8.15, 2.55, 9.54], [-9.77, 6.24, 9.63], [-6.31, 3.42, 10.25], [-6.29, 7.19, 10.17], [-5.48, 1.37, 10.43], [-7.24, 5.29, 10.46], [-7.85, 0.0, 11.24], [-9.66, 3.93, 11.31], [-8.87, 5.63, 11.52], [-8.86, 1.82, 11.54], [-5.34, 6.62, 12.04], [-7.1, 2.85, 12.2], [-8.12, 5.52, 13.24], [-9.83, 1.75, 13.4], [-6.35, 6.56, 13.9], [-6.3, 2.77, 13.91], [-5.55, 4.48, 14.12], [-7.26, 0.85, 14.15], [-7.92, 3.1, 15.0], [-9.72, 7.02, 15.03], [-8.88, 1.18, 15.24], [-8.92, 4.94, 15.25], [-5.35, 2.2, 15.75], [-7.15, 5.98, 15.91], [-8.12, 1.09, 16.96], [-9.92, 4.87, 17.11], [-6.35, 2.12, 17.61], [-6.39, 5.88, 17.63], [-5.55, 0.05, 17.83], [-7.34, 3.97, 17.87], [-8.01, 6.21, 18.71], [-9.72, 2.59, 18.75], [-8.96, 4.3, 18.95], [-8.92, 0.51, 18.97], [-5.44, 5.31, 19.47], [-7.15, 1.55, 19.62], [-8.25, 4.18, 20.68], [-9.91, 0.38, 20.83], [-6.46, 5.24, 21.24], [-6.35, 1.45, 21.33], [-5.63, 3.2, 21.53], [-7.45, 7.1, 21.52], [-7.91, 1.74, 22.58], [-9.97, 5.66, 22.68], [-8.97, 7.33, 22.73], [-9.01, 3.54, 22.66], [-5.31, 1.08, 23.21], [-7.36, 4.72, 23.15], [-8.02, 7.08, 24.33], [-9.77, 3.65, 24.71], [-6.5, 1.46, 24.98], [-6.27, 5.36, 24.56], [-5.66, 6.85, 25.6], [-7.22, 4.67, 26.02], [-6.62, 2.08, 36.02], [-10.04, 0.82, 35.87], [-8.39, 7.11, 33.08], [-8.34, 3.34, 33.16], [-6.62, 2.03, 30.08], [-9.91, 0.51, 30.07], [-8.41, 6.79, 26.79], [-8.55, 3.24, 26.37], [-10.08, 4.59, 36.02], [-3.21, 3.34, 35.87], [-1.47, 2.08, 33.08], [-1.51, 5.86, 33.16], [-9.95, 4.54, 30.29], [-3.26, 3.65, 30.33], [-1.42, 2.43, 27.82], [-1.49, 6.03, 27.5], [-3.25, 7.11, 36.02], [-6.66, 5.85, 35.87], [-4.93, 4.6, 33.08], [-4.88, 0.83, 33.16], [-3.28, 7.24, 30.15], [-6.59, 5.82, 30.11], [-4.6, 4.2, 27.04], [-3.94, 0.15, 26.32]], "largest_force_eV_per_A": 0.058}, "notes_on_the_results": {"warnings": ["The Fermi level has reached r²SCAN's own conduction band, whose carriers hold it back, so the barriers are less sure. The edges are read just behind the relaxed atoms.", "The joined cell has rearranged, moving an atom of O in InNbO₄ by 2.2 Å and an atom of Mg in SrMg by 1.5 Å, and another search could end elsewhere.", "The crystals have begun to react or mix, and the values include that. These atoms have lost at least half of their shortest bonds to their own crystal, and are bonded to the other: 2 O of InNbO₄ (from In to Mg)."]}, "run_times": ["structure search with the learned potential PET-MAD and D3 (144 atoms): 452 s on 16 vCPUs (AMD EPYC).", "r²SCAN+rVV10 potentials and edges of a bulk crystal in our DFT code (12 atoms): 7 s on 16 vCPUs (AMD EPYC).", "HSE06 band edges of a bulk crystal in our DFT code (12 atoms): 10 s on 16 vCPUs (AMD EPYC).", "r²SCAN+rVV10 relaxation of a slab in our DFT code, 2 runs (120 to 144 atoms): 144 to 779 s each on 16 vCPUs (Intel Xeon).", "r²SCAN+rVV10 single point of a slab in our DFT code, 2 runs (120 to 144 atoms): 152 to 456 s each on 16 vCPUs (Intel Xeon).", "r²SCAN+rVV10 relaxation of a slab in our DFT code (24 atoms): 37 s on 16 vCPUs (Intel Xeon).", "r²SCAN+rVV10 single point of a slab in our DFT code (24 atoms): 70 s on 16 vCPUs (Intel Xeon)."]}